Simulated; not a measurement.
{"material": "C2/c Bi₂Se₃O₁₀(100) on P-4m2 Si₃Ge(110) [diamond structure (100)]", "family": "junctions of semiconductors and insulators", "design": {"substrate": "Si3Ge", "film": "Bi2Se3O10", "fit": 1}, "method": "One abrupt interface between two stoichiometric slabs in vacuum, at 0 K, with the film strained to the substrate. Indices are on the axes of each space group's standard setting. Each crystal was relaxed beforehand in r²SCAN+rVV10 in VASP. The learned potential PET-MAD ranked its faces and endings, and with D3 chose the arrangement, and but for magnetic metals and some other magnets set the film's thinning and inner displacements and each slab's far face, which DFT holds as they are. r²SCAN+rVV10 in our DFT code (PAW, 480 eV, dipole correction) relaxed up to 6 Å on each side of the interface, and the same atoms of each slab alone, for up to three pairs of endings. The values are those of the pair with the highest work of separation less the cost of its two cuts, which is the potential's less what the bare slabs gain in DFT. Band edges are those of the unstrained bulk crystals in HSE06, plus any spin–orbit shift, lined up by the atoms' potentials in each slab's middle, and followed to the interface along any field there. The spin–orbit shifts of Bi₂Se₃O₁₀ are HSE06's own, on that build. They're how far the whole zone's edges move, against the mean potential, when the coupling is turned on. The spin–orbit shifts of Si₃Ge are from r²SCAN in VASP.", "check_against_measurements": {"summary": "The valence offsets were compared with published measurements on 103 pairs, whatever face was measured, and the conduction offsets on 40, many of them derived from measured gaps. They were 0.91 and 0.93 eV off (root mean square). Half of the valence offsets were within 0.38 eV, but 19 missed by over 1 eV, and the worst by 3.9 eV. Sorted afterwards, those with a face that is said to be made neutral by a partly filled plane, or with a warning of a field, did no better than predicting no change, and those with a gap of over 6 eV were about 1.2 eV off. The work and the dipole are unchecked. About a fifth of the library was added after this comparison: most of its magnets, ordered alloys and semimetals, every crystal of over 24 atoms, and those with Pr, Nd or a noble gas.", "properties": {"valence offset": {"bar": "missed, with a mean error in a change of 0.92 eV, against a bar of 0.35 and 1.76 for predicting no change", "least_change_taken_as_resolved": "0.95 eV"}, "conduction offset": {"bar": "missed, with a mean error in a change of 0.70 eV, against a bar of 0.35 and 1.42 for predicting no change", "least_change_taken_as_resolved": "0.95 eV"}}}, "known_limit": "Our DFT code often warns that a k-mesh, which is shifted off Γ, lacks the crystal's symmetry. For 107 bulk crystals with that warning, the HSE06 gaps were within 0.1 eV of VASP's. Its effect on the slabs is untested.", "warnings": ["Under this face, Si₃Ge's ordered cell has planes with unlike shares of Si and Ge, where a random alloy's are alike. So its bare levels and the values belong to this ordering and ending, and needn't be the alloy's.", "Si₃Ge is a small ordered cell, which stands for a crystal whose mixed atoms are usually disordered. Its gap and band edges may differ from a random one's by a few tenths of an eV.", "Only those faces of Bi₂Se₃O₁₀ that have small cells were tried, so it may have one of lower energy.", "Nothing tests how far the two crystals would react in time, or whether this interface could be grown. Other faces, endings or oxygen contents can give very different values."], "caution": "Some of these results are doubtful; see the notes after them.", "substrate": {"formula": "Si3Ge", "space_group": "P-4m2", "lattice_lengths_A": [3.868, 3.868, 5.496], "face": "(110)", "cells_in_the_ending": 1, "outer_planes_before_relaxing": "Si, SiGe at 1.4 Å, Si₂ at 2.7 Å (the cut goes through a plane of Si₂, and leaves it partly filled, with Si)", "on_the_relaxed_bare_face": "each element's outermost atom lies at a depth of 0.0 Å for Si and 1.1 Å for Ge", "hse06_gap_eV": 0.82, "r2scan_rvv10_gap_without_spin_orbit_coupling_eV": 0.47, "spin_orbit_coupling_included": true, "bare_ionisation_energy_eV": 4.95, "bare_electron_affinity_eV": 4.13}, "film": {"formula": "Bi2Se3O10", "space_group": "C2/c", "lattice_lengths_A": [15.754, 7.417, 8.029], "face": "(100)", "cells_in_the_ending": 1, "outer_planes_before_relaxing": "O, SeO at 1.2 Å, O at 1.6 Å, O at 2.7 Å (the cut goes through a plane of Se₂O₄, and leaves it partly filled, with SeO₂)", "on_the_relaxed_bare_face": "each element's outermost atom lies at a depth of 0.0 Å for O, 1.5 Å for Se and 3.8 Å for Bi", "note": "The lattice lengths are the unstrained crystal's, and the bare levels the strained film's.", "hse06_gap_eV": 4.45, "r2scan_rvv10_gap_without_spin_orbit_coupling_eV": 3.95, "spin_orbit_coupling_included": true, "bare_ionisation_energy_eV": 9.15, "bare_electron_affinity_eV": 4.7}, "fit": "1 cell of Bi₂Se₃O₁₀(100) on 2 of Si₃Ge(110), with [001] along [1-1-1], in 60.1 Å² and 170 atoms; the film is strained by +4.6% and −3.4% in the plane and +0.7% along its normal", "values": {"valence_offset_eV": -1.51, "conduction_offset_eV": 2.11, "work_of_separation_J_per_m2": null, "shortest_distance_across_A": 1.57, "interface_dipole_eV": 2.68, "alignment": "straddling (type I), with the lower conduction edge in Si₃Ge and the higher valence edge in Si₃Ge"}, "standard_errors": {}, "definitions": {"valence_offset_eV": "The film's valence edge less the substrate's.", "conduction_offset_eV": "The film's conduction edge less the substrate's.", "work_of_separation_J_per_m2": "The energy to part the interface into two relaxed slabs, with the film still strained.", "shortest_distance_across_A": "The shortest distance between an atom of the substrate and one of the film.", "interface_dipole_eV": "How far joining raises the film's levels against the substrate's, from where a common vacuum level puts them."}, "search": ["Si₃Ge ends, before relaxing and in one cell of its face, in Si, SiGe at 1.4 Å, Si₂ at 2.7 Å (the cut goes through a plane of Si₂, and leaves it partly filled, with Si)", "Bi₂Se₃O₁₀ ends, before relaxing and in one cell of its face, in O, SeO at 1.2 Å, O at 1.6 Å, O at 2.7 Å (the cut goes through a plane of Se₂O₄, and leaves it partly filled, with SeO₂)", "Si₃Ge's indices are on its ordered cell's axes, and its (110) is the (100) face of its parent diamond structure", "the far face of Si₃Ge, away from the interface, is capped with hydrogen, which the count of atoms includes"], "other_endings": [], "bonding": "shortest distance across 1.57 Å (O–Si, the film's atom first); contacts within 1.17 times their covalent radii and 0.7 Å of both atoms' shortest: O–Si 5.0 per nm² at 1.57–1.71 Å", "structure": {"cell_A": [[5.47, 5.496, 0.0], [-5.47, 5.496, 0.0], [0.0, 0.0, 64.0]], "symbols": "Si Ge Si Si Si Ge Si Si Si Ge Si Si Si Ge Si Si Si Ge Si Si Si Ge Si Si Si Ge Si Si Si Ge Si Si Si Ge Si Si H H H H Si Ge Si Si Si Ge Si Si Si Ge Si Si Si Ge Si Si Si Ge Si Si Si Ge Si Si Si Ge Si Si Si Ge Si Si Si Ge Si Si H H H H O O Se O O Se Se O O Bi Bi O O O O O O O O Bi Bi O O Se Se O O O O Se Se O O O O Se Se O O Bi Bi O O O O O O O O Bi Bi O O Se Se O O O O Se Se O O O O Se Se O O Bi Bi O O O O O O O O Bi Bi O O Se Se O O Se O O", "substrate_atoms": 80, "positions_from_the_learned_potential_A": [[-1.43, 6.9, 8.21], [-0.07, 0.07, 9.57], [-2.69, 8.21, 9.62], [1.35, 1.4, 10.94], [-1.34, 9.6, 10.94], [-2.74, 5.49, 12.3], [0.01, 2.76, 12.32], [-1.37, 6.9, 13.67], [1.37, 4.09, 13.68], [0.0, 0.0, 15.05], [2.74, 2.75, 15.05], [1.37, 1.4, 16.41], [-1.37, 9.59, 16.41], [-2.74, 5.5, 17.78], [0.0, 2.75, 17.78], [-1.37, 6.9, 19.15], [1.37, 4.09, 19.15], [0.0, 0.0, 20.52], [2.74, 2.75, 20.52], [1.37, 1.4, 21.88], [-1.37, 9.59, 21.88], [-2.74, 5.5, 23.25], [0.0, 2.75, 23.25], [-1.37, 6.9, 24.62], [1.37, 4.09, 24.62], [0.0, 0.0, 25.99], [2.74, 2.75, 25.99], [1.38, 1.4, 27.38], [-1.36, 9.58, 27.36], [-2.79, 5.45, 28.83], [0.03, 2.74, 28.75], [-1.26, 6.84, 30.12], [1.35, 4.2, 30.06], [4.9, 4.99, 31.39], [3.17, 3.2, 31.13], [4.17, 6.38, 33.35], [-2.29, 6.05, 7.34], [-0.57, 7.74, 7.33], [-4.7, 4.77, 8.58], [1.96, 3.56, 8.72], [4.04, 6.9, 8.21], [-0.07, 5.57, 9.57], [-2.69, 2.71, 9.62], [1.35, 6.9, 10.94], [-1.34, 4.1, 10.94], [2.73, 5.49, 12.3], [0.01, 8.25, 12.32], [-1.37, 1.41, 13.67], [1.37, 9.59, 13.68], [0.0, 5.5, 15.05], [-2.74, 2.75, 15.05], [1.37, 6.9, 16.41], [-1.37, 4.09, 16.41], [2.74, 5.5, 17.78], [-0.0, 8.24, 17.78], [-1.37, 1.4, 19.15], [1.37, 9.59, 19.15], [0.0, 5.5, 20.52], [-2.74, 2.75, 20.52], [1.37, 6.9, 21.88], [-1.37, 4.09, 21.88], [2.74, 5.5, 23.25], [-0.0, 8.24, 23.25], [-1.37, 1.4, 24.62], [1.37, 9.59, 24.62], [0.0, 5.5, 25.99], [-2.74, 2.75, 25.99], [1.36, 6.92, 27.29], [-1.38, 4.08, 27.4], [2.71, 5.54, 28.64], [0.03, 8.2, 28.69], [4.1, 6.87, 30.06], [1.31, 9.47, 30.23], [0.47, 5.83, 31.66], [2.8, 8.14, 31.61], [-1.53, 4.66, 32.02], [3.18, 6.05, 7.34], [-0.57, 2.25, 7.33], [0.78, 4.77, 8.58], [-3.51, 3.56, 8.72], [-2.26, 2.78, 56.67], [0.94, 7.45, 55.35], [2.32, 8.32, 55.34], [-3.39, 4.4, 54.78], [-2.22, 2.27, 54.0], [0.6, 0.95, 53.66], [-1.23, 8.3, 53.77], [4.69, 5.46, 53.44], [-1.91, 6.77, 53.98], [2.57, 5.88, 52.94], [-1.98, 4.79, 52.95], [0.26, 2.37, 52.8], [0.06, 8.0, 52.69], [3.1, 3.54, 52.63], [-3.92, 5.65, 52.39], [0.9, 4.94, 51.24], [-3.04, 3.3, 51.26], [3.55, 6.4, 51.1], [-1.53, 6.03, 51.02], [1.41, 2.7, 50.88], [0.26, 9.27, 50.88], [-0.72, 3.08, 50.19], [0.58, 7.25, 49.99], [-2.2, 2.29, 50.11], [-0.18, 5.73, 50.07], [-4.7, 6.25, 49.59], [-1.78, 9.02, 49.62], [1.39, 3.5, 48.46], [1.37, 9.47, 48.52], [2.95, 4.0, 48.22], [-3.99, 5.59, 48.24], [-2.43, 6.09, 48.0], [3.06, 5.61, 47.94], [-1.82, 8.83, 46.87], [-4.74, 6.05, 46.84], [1.16, 7.29, 46.39], [-0.82, 3.76, 46.45], [-0.29, 6.39, 46.4], [-1.58, 2.25, 46.44], [-2.34, 6.77, 45.59], [4.16, 5.69, 45.57], [0.74, 8.63, 45.44], [0.56, 3.46, 45.5], [-1.86, 4.57, 45.26], [2.0, 6.31, 45.17], [-4.0, 5.69, 43.88], [3.08, 3.94, 43.97], [-1.13, 7.11, 43.71], [-0.95, 1.3, 43.64], [1.96, 8.98, 43.55], [0.93, 4.56, 43.57], [-0.1, 9.35, 42.75], [1.21, 2.51, 42.7], [-1.54, 8.45, 42.75], [0.44, 1.01, 42.69], [1.43, 6.91, 42.27], [-1.12, 4.2, 42.31], [-3.42, 4.17, 41.14], [2.03, 4.64, 41.2], [-1.86, 4.66, 40.9], [2.14, 6.26, 40.92], [3.7, 6.76, 40.69], [-1.74, 6.28, 40.62], [-1.15, 4.0, 39.55], [1.39, 6.72, 39.52], [1.81, 2.5, 39.1], [-0.18, 9.97, 39.16], [0.36, 1.62, 39.06], [-0.95, 8.48, 39.1], [-1.71, 2.01, 38.4], [-0.63, 6.43, 38.31], [1.46, 3.85, 38.16], [1.26, 9.68, 38.27], [4.32, 5.29, 37.91], [-2.83, 6.95, 37.87], [1.98, 6.4, 36.72], [-1.7, 4.86, 36.56], [-0.56, 2.4, 36.41], [-0.3, 7.64, 36.33], [2.65, 4.32, 36.25], [-3.84, 5.37, 36.47], [0.62, 4.49, 35.29], [1.93, 8.78, 35.5], [-0.89, 3.71, 35.4], [1.12, 7.29, 35.45], [-3.07, 7.28, 35.02], [-2.52, 5.53, 33.12], [-2.05, 7.16, 33.73], [3.48, 5.39, 34.4], [2.52, 2.68, 32.64]], "relaxed_positions_A": [[-1.43, 6.9, 8.21], [-0.07, 0.07, 9.57], [-2.69, 8.21, 9.62], [1.35, 1.4, 10.94], [-1.34, 9.6, 10.94], [-2.74, 5.49, 12.3], [0.01, 2.76, 12.32], [-1.37, 6.9, 13.67], [1.37, 4.09, 13.68], [0.0, 0.0, 15.05], [2.74, 2.75, 15.05], [1.37, 1.4, 16.41], [-1.37, 9.59, 16.41], [-2.74, 5.5, 17.78], [0.0, 2.75, 17.78], [-1.37, 6.9, 19.15], [1.37, 4.09, 19.15], [0.0, 0.0, 20.52], [2.74, 2.75, 20.52], [1.37, 1.4, 21.88], [-1.37, 9.59, 21.88], [-2.74, 5.5, 23.25], [0.0, 2.75, 23.25], [-1.37, 6.9, 24.62], [1.37, 4.09, 24.62], [0.0, 0.0, 25.99], [2.74, 2.75, 25.99], [1.45, 1.33, 27.39], [-1.36, 9.58, 27.38], [-2.71, 5.44, 28.94], [0.03, 2.67, 28.66], [-1.07, 6.76, 30.17], [1.39, 4.02, 29.98], [4.69, 5.01, 31.44], [3.23, 3.07, 31.08], [2.75, 6.13, 32.75], [-2.29, 6.05, 7.34], [-0.57, 7.74, 7.33], [-4.7, 4.77, 8.58], [1.96, 3.56, 8.72], [4.04, 6.9, 8.21], [-0.07, 5.57, 9.57], [-2.69, 2.71, 9.62], [1.35, 6.9, 10.94], [-1.34, 4.1, 10.94], [2.73, 5.49, 12.3], [0.01, 8.25, 12.32], [-1.37, 1.41, 13.67], [1.37, 9.59, 13.68], [0.0, 5.5, 15.05], [-2.74, 2.75, 15.05], [1.37, 6.9, 16.41], [-1.37, 4.09, 16.41], [2.74, 5.5, 17.78], [0.0, 8.24, 17.78], [-1.37, 1.4, 19.15], [1.37, 9.59, 19.15], [0.0, 5.5, 20.52], [-2.74, 2.75, 20.52], [1.37, 6.9, 21.88], [-1.37, 4.09, 21.88], [2.74, 5.5, 23.25], [0.0, 8.24, 23.25], [-1.37, 1.4, 24.62], [1.37, 9.59, 24.62], [0.0, 5.5, 25.99], [-2.74, 2.75, 25.99], [1.35, 6.92, 27.29], [-1.39, 4.07, 27.4], [2.66, 5.52, 28.63], [0.07, 8.24, 28.74], [4.09, 6.85, 29.99], [1.27, 9.53, 30.35], [0.45, 5.41, 31.68], [2.88, 8.2, 31.53], [-1.41, 4.3, 32.81], [3.18, 6.05, 7.34], [-0.57, 2.25, 7.33], [0.78, 4.77, 8.58], [-3.51, 3.56, 8.72], [-2.51, 3.19, 56.59], [0.69, 7.86, 55.28], [2.07, 8.73, 55.26], [-3.64, 4.81, 54.7], [-2.47, 2.68, 53.93], [0.35, 1.36, 53.58], [-1.48, 8.71, 53.7], [4.44, 5.87, 53.36], [-2.15, 7.18, 53.91], [2.32, 6.29, 52.86], [-2.23, 5.2, 52.87], [0.01, 2.78, 52.72], [-0.19, 8.4, 52.61], [2.85, 3.95, 52.55], [-4.17, 6.06, 52.31], [0.66, 5.35, 51.16], [-3.29, 3.71, 51.18], [3.3, 6.81, 51.02], [-1.78, 6.44, 50.95], [1.16, 3.11, 50.8], [0.01, 9.68, 50.8], [-0.97, 3.49, 50.11], [0.33, 7.66, 49.91], [-2.45, 2.69, 50.03], [-0.43, 6.14, 49.99], [-4.95, 6.65, 49.51], [-2.03, 9.43, 49.55], [1.14, 3.91, 48.38], [1.12, 9.88, 48.44], [2.7, 4.4, 48.14], [-4.24, 6.0, 48.16], [-2.68, 6.5, 47.93], [2.81, 6.02, 47.86], [-2.07, 9.24, 46.79], [-4.99, 6.46, 46.76], [0.91, 7.7, 46.32], [-1.07, 4.16, 46.37], [-0.53, 6.8, 46.32], [-1.83, 2.66, 46.36], [-2.59, 7.18, 45.52], [3.91, 6.1, 45.5], [0.49, 9.04, 45.36], [0.32, 3.87, 45.42], [-2.11, 4.97, 45.19], [1.75, 6.72, 45.1], [-4.25, 6.1, 43.8], [2.83, 4.35, 43.89], [-1.38, 7.52, 43.63], [-1.2, 1.71, 43.57], [1.71, 9.38, 43.47], [0.68, 4.97, 43.49], [-0.35, 9.76, 42.67], [0.96, 2.92, 42.62], [-1.79, 8.86, 42.67], [0.19, 1.42, 42.61], [1.18, 7.32, 42.19], [-1.37, 4.6, 42.23], [-3.67, 4.57, 41.06], [1.78, 5.05, 41.13], [-2.11, 5.07, 40.83], [1.89, 6.66, 40.85], [3.45, 7.17, 40.61], [-1.99, 6.69, 40.55], [-1.4, 4.41, 39.48], [1.14, 7.13, 39.45], [1.46, 2.86, 38.95], [-0.61, 10.36, 39.03], [-0.03, 2.11, 38.71], [-1.37, 8.85, 38.98], [-1.98, 2.81, 37.85], [-0.91, 6.72, 38.21], [1.24, 4.24, 37.97], [0.9, 9.97, 38.28], [4.04, 5.64, 37.71], [-3.14, 7.31, 37.82], [1.64, 6.59, 36.65], [-2.04, 4.97, 36.97], [-0.87, 2.39, 35.92], [-0.54, 7.9, 36.16], [2.55, 4.63, 36.22], [-3.98, 5.53, 36.49], [0.57, 4.53, 35.07], [1.8, 8.92, 35.45], [-0.18, 3.08, 34.53], [0.91, 7.5, 35.35], [-3.05, 7.41, 35.02], [-2.49, 5.51, 33.3], [-2.01, 7.18, 33.79], [2.93, 5.95, 34.3], [2.57, 2.61, 32.59]], "largest_force_eV_per_A": 0.05}, "notes_on_the_results": {"warnings": ["Alone, the slab of Si₃Ge has states deep in its gap, as a face that isn't fully reconstructed does. Its bare levels, the dipole and the work may therefore be far from a real surface's, and so may the line-up where the crystals hardly bond.", "Bi₂Se₃O₁₀'s bare levels, and so the dipole, are those of its partly filled plane, and may be far from a real surface's. So may the line-up, where the crystals hardly bond.", "The joined cell has rearranged, moving an atom of Si in Si₃Ge by 2.4 Å and an atom of O in Bi₂Se₃O₁₀ by 3.9 Å, and another search could end elsewhere.", "The crystals have begun to react or mix, and the values include that. These atoms have lost at least half of their shortest bonds to their own crystal, and are bonded to the other: 1 O of Bi₂Se₃O₁₀ (from Se to Si).", "Alone, the slab of Si₃Ge has rearranged, moving an atom of Si by 2.2 Å. Its bare levels are that slab's, and the work is measured against it.", "Alone, the slab of Bi₂Se₃O₁₀ has rearranged, moving an atom of O by 1.4 Å. Its bare levels are that slab's, and the work is measured against it.", "In the joined cell, through much of the slab of Bi₂Se₃O₁₀, some distances between neighbours have changed by about 0.4 Å beyond any strain, so it may no longer have the structure that is named.", "The comparison with measurements had no search of the whole zone, and took every spin–orbit shift from r²SCAN, so it doesn't test how the edges of Bi₂Se₃O₁₀ are found here."], "why_null": "Values of work_of_separation_J_per_m2 that aren't known to be sound are left out."}, "run_times": ["structure search with the learned potential PET-MAD and D3 (170 atoms): 680 s on 16 vCPUs (AMD EPYC).", "r²SCAN+rVV10 potentials and edges of a bulk crystal in our DFT code, 2 runs (4 to 30 atoms): 4 to 12 s each on 16 vCPUs (AMD EPYC).", "HSE06 band edges of a bulk crystal in our DFT code (4 atoms): 7 s on 16 vCPUs (AMD EPYC).", "HSE06 band edges of a bulk crystal in our DFT code (30 atoms): 10 s on 60 vCPUs (AMD EPYC).", "r²SCAN+rVV10 relaxation of a slab in our DFT code, 4 runs (80 to 170 atoms): 73 to 1,120 s each on 16 vCPUs (Intel Xeon).", "r²SCAN+rVV10 single point of a slab in our DFT code, 3 runs (80 to 170 atoms): 55 to 572 s each on 16 vCPUs (Intel Xeon).", "HSE06 band edges of Si₃Ge, at listed points and over the zone, in our DFT code (4 atoms): 11 s on 16 vCPUs (AMD EPYC).", "HSE06 band edges of Bi₂Se₃O₁₀, at listed points and over the zone, in our DFT code (30 atoms): 31 s on 16 vCPUs (Intel Xeon).", "HSE06 band edges of Bi₂Se₃O₁₀ over the zone, without and with spin–orbit coupling, each started from r²SCAN, in our DFT code (30 atoms): 659 s on 16 vCPUs (Intel Xeon)."]}